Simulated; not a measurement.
{"material": "F-43m CdSe(110) on Pm-3m BaSnO₃(100)", "family": "junctions of semiconductors and insulators", "design": {"substrate": "BaSnO3", "film": "CdSe F-43m", "fit": 1}, "method": "One abrupt interface between two stoichiometric slabs in vacuum, at 0 K, with the film strained to the substrate. Indices are on the axes of each space group's standard setting. Each crystal was relaxed beforehand in r²SCAN+rVV10 in VASP. The learned potential PET-MAD ranked its faces and endings, and with D3 chose the arrangement, and but for magnetic metals and some other magnets set the film's thinning and inner displacements and each slab's far face, which DFT holds as they are. r²SCAN+rVV10 in our DFT code (PAW, 480 eV, dipole correction) relaxed up to 6 Å on each side of the interface, and the same atoms of each slab alone, for up to three pairs of endings. The values are those of the pair with the highest work of separation less the cost of its two cuts, which is the potential's less what the bare slabs gain in DFT. Band edges are those of the unstrained bulk crystals in HSE06, plus any spin–orbit shift from r²SCAN in VASP, lined up by the atoms' potentials in each slab's middle, and followed to the interface along any field there.", "check_against_measurements": {"summary": "The valence offsets were compared with published measurements on 103 pairs, whatever face was measured, and the conduction offsets on 40, many of them derived from measured gaps. They were 0.91 and 0.93 eV off (root mean square). Half of the valence offsets were within 0.38 eV, but 19 missed by over 1 eV, and the worst by 3.9 eV. Sorted afterwards, those with a face that is said to be made neutral by a partly filled plane, or with a warning of a field, did no better than predicting no change, and those with a gap of over 6 eV were about 1.2 eV off. The work and the dipole are unchecked. About a fifth of the library was added after this comparison: most of its magnets, ordered alloys and semimetals, every crystal of over 24 atoms, and those with Pr, Nd or a noble gas.", "properties": {"valence offset": {"bar": "missed, with a mean error in a change of 0.92 eV, against a bar of 0.35 and 1.76 for predicting no change", "least_change_taken_as_resolved": "0.95 eV"}, "conduction offset": {"bar": "missed, with a mean error in a change of 0.70 eV, against a bar of 0.35 and 1.42 for predicting no change", "least_change_taken_as_resolved": "0.95 eV"}}}, "known_limit": "Our DFT code often warns that a k-mesh, which is shifted off Γ, lacks the crystal's symmetry. For 107 bulk crystals with that warning, the HSE06 gaps were within 0.1 eV of VASP's. Its effect on the slabs is untested.", "warnings": ["Nothing tests how far the two crystals would react in time, or whether this interface could be grown. Other faces, endings or oxygen contents can give very different values."], "substrate": {"formula": "BaSnO3", "space_group": "Pm-3m", "lattice_lengths_A": [4.123, 4.123, 4.123], "face": "(100)", "cells_in_the_ending": 1, "outer_planes_before_relaxing": "SnO₂, BaO at 2.1 Å", "on_the_relaxed_bare_face": "each element's outermost atom lies at a depth of 0.0 Å for O, 0.0 Å for Sn and 2.0 Å for Ba", "hse06_gap_eV": 2.58, "r2scan_rvv10_gap_without_spin_orbit_coupling_eV": 1.63, "spin_orbit_coupling_included": true, "bare_ionisation_energy_eV": 6.92, "bare_electron_affinity_eV": 4.33}, "film": {"formula": "CdSe", "space_group": "F-43m", "lattice_lengths_A": [6.111, 6.111, 6.111], "face": "(110)", "cells_in_the_ending": 1, "outer_planes_before_relaxing": "CdSe, CdSe at 2.2 Å", "on_the_relaxed_bare_face": "each element's outermost atom lies at a depth of 0.0 Å for Se and 0.8 Å for Cd", "note": "The lattice lengths are the unstrained crystal's, and the bare levels the strained film's.", "hse06_gap_eV": 1.39, "r2scan_rvv10_gap_without_spin_orbit_coupling_eV": 1.01, "spin_orbit_coupling_included": true, "bare_ionisation_energy_eV": 6.16, "bare_electron_affinity_eV": 4.77}, "fit": "2 cells of CdSe(110) on 3 of BaSnO₃(100), with [1-10] along [010], in 51.0 Å² and 119 atoms; the film is strained by +1.2% and −4.6% in the plane and +1.2% along its normal", "values": {"valence_offset_eV": 2.0, "conduction_offset_eV": 0.81, "work_of_separation_J_per_m2": 0.95, "shortest_distance_across_A": 2.29, "interface_dipole_eV": 1.24, "alignment": "staggered (type II), with the lower conduction edge in BaSnO₃ and the higher valence edge in CdSe"}, "standard_errors": {}, "definitions": {"valence_offset_eV": "The film's valence edge less the substrate's.", "conduction_offset_eV": "The film's conduction edge less the substrate's.", "work_of_separation_J_per_m2": "The energy to part the interface into two relaxed slabs, with the film still strained.", "shortest_distance_across_A": "The shortest distance between an atom of the substrate and one of the film.", "interface_dipole_eV": "How far joining raises the film's levels against the substrate's, from where a common vacuum level puts them."}, "search": ["the learned potential PET-MAD, with D3's dispersion, relaxed 32 placings of 2 pairs of endings, and has a work of separation of 0.98 J/m² for this one", "BaSnO₃ ends, before relaxing and in one cell of its face, in SnO₂, BaO at 2.1 Å", "CdSe ends, before relaxing and in one cell of its face, in CdSe, CdSe at 2.2 Å"], "other_endings": ["in the same DFT with BaSnO₃ ending in BaO, SnO₂ at 2.1 Å, which ranks 0.46 J/m² behind: valence offset +0.94 eV, conduction offset −0.26 eV, dipole +2.17 eV and work of separation 0.49 J/m², with a bare ionisation energy of 4.93 eV for BaSnO₃ and Cd–O nearest across (its joined cell's furthest atom, of Cd, moved 0.86 Å)"], "bonding": "shortest distance across 2.29 Å (Cd–O, the film's atom first); contacts within 1.17 times their covalent radii and 0.7 Å of both atoms' shortest: Cd–O 2.0 per nm² at 2.29 Å, Se–Sn 3.9 per nm² at 2.55–2.69 Å", "structure": {"cell_A": [[4.123, 0.0, 0.0], [0.0, 12.37, 0.0], [0.0, 0.0, 56.0]], "symbols": "Ba O Sn O O Ba O Sn O O Ba O Sn O O Ba O Sn O O Ba O Sn O O Ba O Sn O O Ba O Sn O O Ba O Sn O O Ba O Sn O O Ba O Sn O O Ba O Sn O O Ba O Sn O O Ba O Sn O O Ba O Sn O O Ba O Sn O O Cd Se Cd Se Cd Se Cd Se Cd Se Cd Se Cd Se Cd Se Cd Se Cd Se Cd Se Cd Se Cd Se Cd Se Cd Se Cd Se Cd Se Cd Se Cd Se Cd Se Cd Se Cd Se", "substrate_atoms": 75, "positions_from_the_learned_potential_A": [[0.0, 12.37, 6.76], [2.06, 2.06, 6.64], [2.06, 2.06, 8.68], [0.0, 2.06, 8.7], [2.06, 12.37, 8.7], [4.12, 12.37, 10.78], [2.06, 2.06, 10.75], [2.06, 2.06, 12.81], [0.0, 2.06, 12.81], [2.06, 0.0, 12.81], [0.0, 0.0, 14.87], [2.06, 2.06, 14.87], [2.06, 2.06, 16.93], [0.0, 2.06, 16.93], [2.06, 0.0, 16.93], [0.0, 0.0, 19.0], [2.06, 2.06, 19.0], [2.06, 2.07, 21.06], [0.0, 2.06, 21.09], [2.06, 0.02, 21.06], [0.0, 0.06, 23.08], [2.06, 2.11, 23.18], [2.06, 1.94, 25.26], [0.0, 2.22, 25.11], [2.06, 12.28, 25.03], [0.0, 4.12, 6.76], [2.06, 6.18, 6.64], [2.06, 6.18, 8.68], [0.0, 6.18, 8.7], [2.06, 4.12, 8.7], [4.12, 4.12, 10.78], [2.06, 6.19, 10.75], [2.06, 6.18, 12.81], [0.0, 6.18, 12.81], [2.06, 4.12, 12.81], [0.0, 4.12, 14.87], [2.06, 6.18, 14.87], [2.06, 6.18, 16.93], [0.0, 6.18, 16.93], [2.06, 4.12, 16.93], [0.0, 4.12, 19.0], [2.06, 6.18, 19.0], [2.06, 6.17, 21.06], [0.0, 6.19, 21.08], [2.07, 4.12, 21.07], [0.0, 4.12, 23.14], [2.06, 6.09, 23.16], [2.06, 6.26, 25.23], [0.0, 6.04, 25.29], [2.07, 4.21, 25.57], [0.0, 8.25, 6.76], [2.06, 10.31, 6.64], [2.06, 10.31, 8.68], [0.0, 10.31, 8.7], [2.06, 8.24, 8.7], [4.12, 8.24, 10.78], [2.06, 10.31, 10.75], [2.06, 10.31, 12.81], [0.0, 10.31, 12.81], [2.06, 8.25, 12.81], [0.0, 8.25, 14.87], [2.06, 10.31, 14.87], [2.06, 10.31, 16.93], [0.0, 10.31, 16.93], [2.06, 8.25, 16.93], [0.0, 8.25, 19.0], [2.06, 10.31, 19.0], [2.06, 10.31, 21.02], [0.0, 10.31, 21.06], [2.06, 8.24, 21.07], [0.0, 8.2, 23.05], [2.06, 10.37, 23.07], [2.07, 10.3, 25.06], [0.0, 10.15, 25.51], [2.06, 8.3, 24.83], [0.01, 2.64, 48.58], [2.07, 1.33, 49.36], [2.07, 0.02, 47.11], [0.01, 10.76, 46.9], [0.01, 3.06, 44.73], [2.07, 1.44, 44.83], [2.06, 0.02, 42.61], [0.0, 10.77, 42.61], [0.0, 3.11, 40.42], [2.06, 1.49, 40.42], [2.06, 0.02, 38.23], [0.0, 10.77, 38.23], [0.0, 3.11, 36.05], [2.06, 1.49, 36.05], [2.06, 0.02, 33.86], [0.0, 10.77, 33.86], [0.0, 3.03, 31.63], [2.06, 1.4, 31.65], [2.06, 0.07, 29.28], [4.12, 10.78, 29.3], [0.0, 3.96, 26.81], [2.06, 2.19, 27.81], [0.01, 8.82, 48.58], [2.07, 7.52, 49.36], [2.07, 6.2, 47.11], [0.01, 4.58, 46.9], [0.01, 9.25, 44.73], [2.07, 7.62, 44.83], [2.06, 6.2, 42.61], [0.0, 4.58, 42.61], [0.0, 9.29, 40.42], [2.06, 7.67, 40.42], [2.06, 6.2, 38.23], [0.0, 4.58, 38.23], [0.0, 9.29, 36.05], [2.06, 7.67, 36.05], [2.06, 6.2, 33.86], [0.0, 4.58, 33.86], [4.12, 9.47, 31.56], [2.06, 7.88, 31.86], [2.06, 6.08, 30.02], [4.12, 4.62, 29.55], [0.01, 8.9, 27.39], [2.07, 7.36, 27.7]], "relaxed_positions_A": [[0.0, 12.37, 6.76], [2.06, 2.06, 6.64], [2.06, 2.06, 8.68], [0.0, 2.06, 8.7], [2.06, 12.37, 8.7], [4.12, 12.37, 10.78], [2.06, 2.06, 10.75], [2.06, 2.06, 12.81], [0.0, 2.06, 12.81], [2.06, 0.0, 12.81], [0.0, 0.0, 14.87], [2.06, 2.06, 14.87], [2.06, 2.06, 16.93], [0.0, 2.06, 16.93], [2.06, 0.0, 16.93], [0.0, 0.0, 19.0], [2.06, 2.06, 19.0], [2.06, 2.07, 21.07], [0.0, 2.05, 21.08], [2.06, 0.02, 21.04], [0.0, 0.06, 23.09], [2.06, 2.1, 23.16], [2.06, 1.94, 25.25], [0.0, 2.2, 25.07], [2.06, 12.27, 25.01], [0.0, 4.12, 6.76], [2.06, 6.18, 6.64], [2.06, 6.18, 8.68], [0.0, 6.18, 8.7], [2.06, 4.12, 8.7], [4.12, 4.12, 10.78], [2.06, 6.19, 10.75], [2.06, 6.18, 12.81], [0.0, 6.18, 12.81], [2.06, 4.12, 12.81], [0.0, 4.12, 14.87], [2.06, 6.18, 14.87], [2.06, 6.18, 16.93], [0.0, 6.18, 16.93], [2.06, 4.12, 16.93], [0.0, 4.12, 19.0], [2.06, 6.18, 19.0], [2.06, 6.17, 21.06], [0.0, 6.19, 21.06], [2.06, 4.12, 21.05], [0.0, 4.13, 23.17], [2.06, 6.09, 23.14], [2.06, 6.27, 25.23], [0.0, 6.08, 25.21], [2.06, 4.2, 25.53], [0.0, 8.25, 6.76], [2.06, 10.31, 6.64], [2.06, 10.31, 8.68], [0.0, 10.31, 8.7], [2.06, 8.24, 8.7], [4.12, 8.24, 10.78], [2.06, 10.31, 10.75], [2.06, 10.31, 12.81], [0.0, 10.31, 12.81], [2.06, 8.25, 12.81], [0.0, 8.25, 14.87], [2.06, 10.31, 14.87], [2.06, 10.31, 16.93], [0.0, 10.31, 16.93], [2.06, 8.25, 16.93], [0.0, 8.25, 19.0], [2.06, 10.31, 19.0], [2.06, 10.31, 21.03], [0.0, 10.31, 21.04], [2.06, 8.24, 21.05], [0.0, 8.19, 23.06], [2.06, 10.37, 23.05], [2.06, 10.29, 25.05], [0.0, 10.13, 25.48], [2.06, 8.3, 24.8], [0.01, 2.65, 48.6], [2.07, 1.34, 49.39], [2.07, 0.03, 47.13], [0.0, 10.77, 46.92], [0.0, 3.07, 44.75], [2.06, 1.45, 44.86], [2.06, 0.03, 42.63], [-0.0, 10.78, 42.63], [-0.0, 3.12, 40.44], [2.06, 1.5, 40.44], [2.06, 0.03, 38.26], [-0.0, 10.78, 38.26], [-0.0, 3.12, 36.07], [2.06, 1.5, 36.07], [2.06, 0.03, 33.88], [-0.0, 10.78, 33.88], [-0.0, 3.04, 31.69], [2.06, 1.41, 31.66], [2.06, 0.07, 29.34], [4.12, 10.78, 29.32], [0.0, 3.9, 26.87], [2.06, 2.15, 27.8], [0.01, 8.83, 48.6], [2.07, 7.52, 49.39], [2.07, 6.21, 47.13], [0.0, 4.59, 46.92], [0.0, 9.26, 44.75], [2.06, 7.63, 44.86], [2.06, 6.21, 42.63], [-0.0, 4.59, 42.63], [-0.0, 9.3, 40.44], [2.06, 7.68, 40.44], [2.06, 6.21, 38.26], [-0.0, 4.59, 38.26], [-0.0, 9.3, 36.07], [2.06, 7.68, 36.07], [2.06, 6.21, 33.88], [-0.0, 4.59, 33.88], [4.12, 9.47, 31.6], [2.06, 7.87, 31.85], [2.06, 6.07, 30.02], [4.12, 4.6, 29.56], [0.0, 8.93, 27.43], [2.06, 7.36, 27.69]], "largest_force_eV_per_A": 0.079}, "run_times": ["structure search with the learned potential PET-MAD and D3 (119 atoms): 263 s on 16 vCPUs (AMD EPYC).", "r²SCAN+rVV10 potentials and edges of a bulk crystal in our DFT code, 2 runs (2 to 5 atoms): 6 to 8 s each on 16 vCPUs (AMD EPYC, Intel Xeon).", "HSE06 band edges of a bulk crystal in our DFT code, 2 runs (2 to 5 atoms): 6 to 11 s each on 16 vCPUs (AMD EPYC, Intel Xeon).", "r²SCAN+rVV10 relaxation of a slab in our DFT code, 5 runs (44 to 119 atoms): 40 to 530 s each on 16 vCPUs (AMD EPYC).", "r²SCAN+rVV10 single point of a slab in our DFT code, 5 runs (44 to 119 atoms): 30 to 271 s each on 16 vCPUs (AMD EPYC)."]}